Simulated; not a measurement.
{"series": "Thermal ALD from Rh(EtCp)(cod) and H2", "what_changes": "the film or its face", "about": "These values are gathered from the members' own records, and the series may have further members that aren't given here. A pair of members is compared in the methods that have both. The methods disagree on it if two put it in opposite orders, each by more than any stated margin, and it's otherwise too close to tell if one is within that margin. Signs are counted likewise. A percentage is null where the mean size is within the margin. Agreement between methods doesn't show that they're right.", "quantities": [{"quantity": "the lowest temperature at which the film grows, limited or not, in K", "methods_and_checks": ["Our own mean-field simulations of thermal ALD on one face of the film, every 25 °C from 50 to 650 °C, with rate constants from plane-wave DFT: rev-vdW-DF2's structures and vibrations, and each functional's single points. Doses are 10 Pa of the precursor for 2 s and 100 Pa of each co-reactant for 10 s. optB88-vdW is close kin to rev-vdW-DF2, and RPBE has no dispersion, which can give a molecule a false barrier to landing. The model has only the film's own surface and buries free carbon only where a quantity says so, so it can miss the decomposition that ends a real window. It assumes that by-products never return, so that an uphill cycle can run, that a dose of Si or B limits itself, and that just one layer of a compound film can react in a cycle, and mixes freely. It also assumes that H and a co-reactant's own species don't crowd the precursor's, though in DFT's layers they do. Many windows rest on that, so a note gives rev-vdW-DF2's value with shared crowding where it differs. Each cycle has its own list of steps, whose choice can change a carbon-bearing precursor's growth hundreds of times, and decide whether there is any. A full layer can jam, since a step's products need their whole size in it, which can give a false lack of growth. Growth can be very sensitive to those sizes: making one residue 7% smaller cut one cycle's a hundredfold, and giving fragments that differ only in H their own sizes, in place of one, moved some onsets by over 200 K, in several functionals alike. Growth counts as the film's where it's near its composition, the precursor doesn't go on depositing with its residues, and no one foreign solid stays favoured, with over one atom a nm² of its foreign elements on the face, through all the doses (in unlimited growth, the precursor's) of the last cycle, or of most of the last ones where they swing. One usually is after some dose, so a real film may be impure. Growth doesn't count as self-limited where a longer dose of the precursor, or of a co-reactant with Al or Zn, was found to raise the deposit steeply, to several layers. All four functionals put every checked deposition from a halide, a carbonyl or RuO4 too far uphill, by about half of its enthalpy's mean size, so a lack of growth, or etching, may be false even where they agree. This model missed our pass mark against published processes (70% of each outcome right, and temperatures within 50 K, better than guessing their median and 75% in order). So did an earlier version, whose cases guided its changes. It ran at its own doses, on flat faces, and is fitted to no case, but wasn't built blind to any. Growth counted, self-limited or not, at any temperature that the paper tried, unless one foreign solid stayed favoured. The figures are rev-vdW-DF2's. Its new cases are too few for a pass. Of 6 processes that grew the metal, it grew it in 3, but all of those are just old cases with one more dose. In 6 that grew an oxide or a nitride, it grew no metal, but nothing else either. For 7 precursors, its temperatures of decomposition were a mean 219 K from the published ones (42% of the absolute temperature; +162 K with its sign), or 120 K (23%; +40 K) if their carbon can become graphite, against 85 K for guessing their median. Many of the published ones are only upper bounds, and one is disputed. On the old cases, which are no test of the changes, it grew the metal in 19 of the 24 that did (RPBE in 4, and rev-vdW-DF2 in 2 if every adsorbate crowds every other), and wrongly in 3 of the 11 that didn't. It was off by 78 K (16%; +58 K) in 18 lowest reported temperatures of growth, against 47 K for guessing, and by 267 K (50%; +255 K) in 8 of decomposition, or 126 K (24%; +37 K) with graphite, against 86 K. Temperatures outside 50 to 650 °C count as those ends, and without graphite 9 of the 15 precursors didn't decompose below 650 °C. Most of the processes that grew the metal burn the ligands of Ru, Rh or Ir, and none confirms the model's growth from a chloride, or of a silicide or an aluminide. The model also missed our pass mark on published processes for Co, Cu, Ni, Pt, W and four nitrides, with no silicide or aluminide among them. They were listed beforehand, but the model was then changed after runs on closely related cycles, and a few weren't calculated. In rev-vdW-DF2 it grew the metal in 13 of 15 that did (7 if every adsorbate crowds every other, and 4 in RPBE), though two of those were only a Cu precursor's own decomposition. The count stayed at 13 until more of nitrogen's steps were added, which made it 14, but that came after these results had been seen, so the gain is no test. It grew the metal in just 2 of 12 more that had been set aside as poorer tests. It grew a conducting nitride in 2 of 10 that did, and only from 450 °C. Of 28 that gave an oxide, another nitride or nothing, it wrongly grew the conductor in 11 (4 with that crowding), and nothing in 14. With O₂ or O₃ as the only co-reactant, all 12 processes of Co, Cu, Ni and W really gave oxides, but it gave the metal in 7. It was off by a mean 122 K (23% of the absolute temperature; +89 K with its sign) in 11 lowest reported temperatures of growth, most of all on the nitrides, against 79 K for guessing their median. In 11 temperatures of decomposition, many only bounds and none on Cu or Ni, it was off by 264 K (51%; +264 K), or 135 K (26%; +84 K) with graphite, against 66 K. Those figures count as 650 °C the 2 that didn't grow below that, and the 7 that didn't decompose (1 with graphite)."], "members": [{"member": "Rh(100)", "note": "None up to 923 K in rev-vdW-DF2, optB88-vdW and RPBE. The cycles already deposit from 523 K in optB88-vdW (solid C), and only the favouring of that solid keeps this from counting. How much of it would form wasn't calculated. The precursor's carbon has no sink in the model's main runs, so any that stays shuts the face, and limits the growth by assumption. A lack of deposition by the precursor alone, or a window's upper end, is therefore no sign that it's stable. In the other limit, if its carbon can also become graphite with no barrier, which may be too easy, the precursor alone first goes on depositing at 275 °C in rev-vdW-DF2. Only bare C atoms and chains become graphite, so any other fragments can jam the face, and delay that by over 100 K.", "r²SCAN+rVV10": 573.0}, {"member": "Rh(111)", "note": "None up to 923 K in RPBE. With shared crowding, 673 K. The cycles already deposit from 548 K in rev-vdW-DF2 (solid C) and 523 K in optB88-vdW (solid C), and only the favouring of that solid keeps this from counting. How much of it would form wasn't calculated. At 400 °C rev-vdW-DF2 favours solid C after Rh(EtCp)(cod), by 0.83 eV an atom. The model keeps such atoms on top, for another dose to remove, so a real film may be less pure, or that solid. The precursor's carbon has no sink in the model's main runs, so any that stays shuts the face, and limits the growth by assumption. A lack of deposition by the precursor alone, or a window's upper end, is therefore no sign that it's stable. In the other limit, if its carbon can also become graphite with no barrier, which may be too easy, the precursor alone first goes on depositing at 325 °C in rev-vdW-DF2. Only bare C atoms and chains become graphite, so any other fragments can jam the face, and delay that by over 100 K. At 250 to 275 °C in r²SCAN+rVV10; 250 °C in optB88-vdW the cycles don't settle, but swing, and their mean is given. Such swings need the model's uniform layer, and may not be real.", "rev-vdW-DF2": 648.0, "r²SCAN+rVV10": 548.0, "optB88-vdW": 548.0}, {"member": "Rh(211)", "note": "None up to 923 K in RPBE. With shared crowding, none. The cycles already deposit from 548 K in rev-vdW-DF2 (solid C), and only the favouring of that solid keeps this from counting. How much of it would form wasn't calculated. At 350 °C rev-vdW-DF2 favours solid C after Rh(EtCp)(cod), by 0.70 eV an atom. The model keeps such atoms on top, for another dose to remove, so a real film may be less pure, or that solid. In the model all sites are alike, and each fragment and top has the best place that was found, so on this face every site can act as the step's edge, and the terraces have no paths of their own. As the precursor lands, a ligand already lets go of much of its hold on the metal, so its binding includes that, and its first barriers aren't those of the whole molecule. Whether a search finds such a form is partly chance, and can make similar precursors' binding differ by over 2 eV. The precursor's carbon has no sink in the model's main runs, so any that stays shuts the face, and limits the growth by assumption. A lack of deposition by the precursor alone, or a window's upper end, is therefore no sign that it's stable. In the other limit, if its carbon can also become graphite with no barrier, which may be too easy, the precursor alone first goes on depositing at 275 °C in rev-vdW-DF2. Only bare C atoms and chains become graphite, so any other fragments can jam the face, and delay that by over 100 K. At 300 °C in rev-vdW-DF2; 325 °C in r²SCAN+rVV10 the cycles don't settle, but swing, and their mean is given. Such swings need the model's uniform layer, and may not be real.", "rev-vdW-DF2": 573.0, "r²SCAN+rVV10": 573.0, "optB88-vdW": 548.0}], "agreement": {"margin": 25.0, "all methods": {"on_each_member's_sign": {"agree": 2, "disagree": 0}, "on_each_pair's_order": {"agree": 0, "disagree": 0, "too_close_to_tell": 1}}, "rev-vdW-DF2 against r²SCAN+rVV10": {"on_each_member's_sign": {"agree": 2, "disagree": 0}, "on_each_pair's_order": {"agree": 0, "disagree": 0, "too_close_to_tell": 1}, "mean_difference": 50.0, "mean_absolute_difference_as_percent_of_the_mean_size": 8.9, "mean_absolute_difference_in_changes_between_members_as_percent_of_their_mean_size": null}, "optB88-vdW against r²SCAN+rVV10": {"on_each_member's_sign": {"agree": 2, "disagree": 0}, "on_each_pair's_order": {"agree": 0, "disagree": 0, "too_close_to_tell": 1}, "mean_difference": -12.5, "mean_absolute_difference_as_percent_of_the_mean_size": 2.2, "mean_absolute_difference_in_changes_between_members_as_percent_of_their_mean_size": null}}}, {"quantity": "the lowest temperature at which one dose of the precursor by itself leaves a C atom a nm² in broken ligands, in K", "methods_and_checks": ["Our own mean-field simulations of thermal ALD on one face of the film, every 25 °C from 50 to 650 °C, with rate constants from plane-wave DFT: rev-vdW-DF2's structures and vibrations, and each functional's single points. Doses are 10 Pa of the precursor for 2 s and 100 Pa of each co-reactant for 10 s. optB88-vdW is close kin to rev-vdW-DF2, and RPBE has no dispersion, which can give a molecule a false barrier to landing. The model has only the film's own surface and buries free carbon only where a quantity says so, so it can miss the decomposition that ends a real window. It assumes that by-products never return, so that an uphill cycle can run, that a dose of Si or B limits itself, and that just one layer of a compound film can react in a cycle, and mixes freely. It also assumes that H and a co-reactant's own species don't crowd the precursor's, though in DFT's layers they do. Many windows rest on that, so a note gives rev-vdW-DF2's value with shared crowding where it differs. Each cycle has its own list of steps, whose choice can change a carbon-bearing precursor's growth hundreds of times, and decide whether there is any. A full layer can jam, since a step's products need their whole size in it, which can give a false lack of growth. Growth can be very sensitive to those sizes: making one residue 7% smaller cut one cycle's a hundredfold, and giving fragments that differ only in H their own sizes, in place of one, moved some onsets by over 200 K, in several functionals alike. Growth counts as the film's where it's near its composition, the precursor doesn't go on depositing with its residues, and no one foreign solid stays favoured, with over one atom a nm² of its foreign elements on the face, through all the doses (in unlimited growth, the precursor's) of the last cycle, or of most of the last ones where they swing. One usually is after some dose, so a real film may be impure. Growth doesn't count as self-limited where a longer dose of the precursor, or of a co-reactant with Al or Zn, was found to raise the deposit steeply, to several layers. All four functionals put every checked deposition from a halide, a carbonyl or RuO4 too far uphill, by about half of its enthalpy's mean size, so a lack of growth, or etching, may be false even where they agree. This model missed our pass mark against published processes (70% of each outcome right, and temperatures within 50 K, better than guessing their median and 75% in order). So did an earlier version, whose cases guided its changes. It ran at its own doses, on flat faces, and is fitted to no case, but wasn't built blind to any. Growth counted, self-limited or not, at any temperature that the paper tried, unless one foreign solid stayed favoured. The figures are rev-vdW-DF2's. Its new cases are too few for a pass. Of 6 processes that grew the metal, it grew it in 3, but all of those are just old cases with one more dose. In 6 that grew an oxide or a nitride, it grew no metal, but nothing else either. For 7 precursors, its temperatures of decomposition were a mean 219 K from the published ones (42% of the absolute temperature; +162 K with its sign), or 120 K (23%; +40 K) if their carbon can become graphite, against 85 K for guessing their median. Many of the published ones are only upper bounds, and one is disputed. On the old cases, which are no test of the changes, it grew the metal in 19 of the 24 that did (RPBE in 4, and rev-vdW-DF2 in 2 if every adsorbate crowds every other), and wrongly in 3 of the 11 that didn't. It was off by 78 K (16%; +58 K) in 18 lowest reported temperatures of growth, against 47 K for guessing, and by 267 K (50%; +255 K) in 8 of decomposition, or 126 K (24%; +37 K) with graphite, against 86 K. Temperatures outside 50 to 650 °C count as those ends, and without graphite 9 of the 15 precursors didn't decompose below 650 °C. Most of the processes that grew the metal burn the ligands of Ru, Rh or Ir, and none confirms the model's growth from a chloride, or of a silicide or an aluminide. The model also missed our pass mark on published processes for Co, Cu, Ni, Pt, W and four nitrides, with no silicide or aluminide among them. They were listed beforehand, but the model was then changed after runs on closely related cycles, and a few weren't calculated. In rev-vdW-DF2 it grew the metal in 13 of 15 that did (7 if every adsorbate crowds every other, and 4 in RPBE), though two of those were only a Cu precursor's own decomposition. The count stayed at 13 until more of nitrogen's steps were added, which made it 14, but that came after these results had been seen, so the gain is no test. It grew the metal in just 2 of 12 more that had been set aside as poorer tests. It grew a conducting nitride in 2 of 10 that did, and only from 450 °C. Of 28 that gave an oxide, another nitride or nothing, it wrongly grew the conductor in 11 (4 with that crowding), and nothing in 14. With O₂ or O₃ as the only co-reactant, all 12 processes of Co, Cu, Ni and W really gave oxides, but it gave the metal in 7. It was off by a mean 122 K (23% of the absolute temperature; +89 K with its sign) in 11 lowest reported temperatures of growth, most of all on the nitrides, against 79 K for guessing their median. In 11 temperatures of decomposition, many only bounds and none on Cu or Ni, it was off by 264 K (51%; +264 K), or 135 K (26%; +84 K) with graphite, against 66 K. Those figures count as 650 °C the 2 that didn't grow below that, and the 7 that didn't decompose (1 with graphite)."], "members": [{"member": "Rh(100)", "note": "Perhaps lower in rev-vdW-DF2, r²SCAN+rVV10 and optB88-vdW. The precursor's carbon has no sink in the model's main runs, so any that stays shuts the face, and limits the growth by assumption. A lack of deposition by the precursor alone, or a window's upper end, is therefore no sign that it's stable. In the other limit, if its carbon can also become graphite with no barrier, which may be too easy, the precursor alone first goes on depositing at 275 °C in rev-vdW-DF2. Only bare C atoms and chains become graphite, so any other fragments can jam the face, and delay that by over 100 K.", "rev-vdW-DF2": 323.0, "r²SCAN+rVV10": 323.0, "optB88-vdW": 323.0, "RPBE": 873.0}, {"member": "Rh(111)", "note": "None up to 923 K in RPBE. Perhaps lower in rev-vdW-DF2, r²SCAN+rVV10 and optB88-vdW. The precursor's carbon has no sink in the model's main runs, so any that stays shuts the face, and limits the growth by assumption. A lack of deposition by the precursor alone, or a window's upper end, is therefore no sign that it's stable. In the other limit, if its carbon can also become graphite with no barrier, which may be too easy, the precursor alone first goes on depositing at 325 °C in rev-vdW-DF2. Only bare C atoms and chains become graphite, so any other fragments can jam the face, and delay that by over 100 K.", "rev-vdW-DF2": 323.0, "r²SCAN+rVV10": 323.0, "optB88-vdW": 323.0}, {"member": "Rh(211)", "note": "None up to 923 K in RPBE. Perhaps lower in rev-vdW-DF2, r²SCAN+rVV10 and optB88-vdW. In the model all sites are alike, and each fragment and top has the best place that was found, so on this face every site can act as the step's edge, and the terraces have no paths of their own. As the precursor lands, a ligand already lets go of much of its hold on the metal, so its binding includes that, and its first barriers aren't those of the whole molecule. Whether a search finds such a form is partly chance, and can make similar precursors' binding differ by over 2 eV. The precursor's carbon has no sink in the model's main runs, so any that stays shuts the face, and limits the growth by assumption. A lack of deposition by the precursor alone, or a window's upper end, is therefore no sign that it's stable. In the other limit, if its carbon can also become graphite with no barrier, which may be too easy, the precursor alone first goes on depositing at 275 °C in rev-vdW-DF2. Only bare C atoms and chains become graphite, so any other fragments can jam the face, and delay that by over 100 K.", "rev-vdW-DF2": 323.0, "r²SCAN+rVV10": 323.0, "optB88-vdW": 323.0}], "agreement": {"margin": 25.0, "all methods but RPBE": {"on_each_member's_sign": {"agree": 3, "disagree": 0}, "on_each_pair's_order": {"agree": 0, "disagree": 0, "too_close_to_tell": 3}}, "all methods": {"on_each_member's_sign": {"agree": 3, "disagree": 0}, "on_each_pair's_order": {"agree": 0, "disagree": 0, "too_close_to_tell": 3}}, "r²SCAN+rVV10 against rev-vdW-DF2": {"on_each_member's_sign": {"agree": 3, "disagree": 0}, "on_each_pair's_order": {"agree": 0, "disagree": 0, "too_close_to_tell": 3}, "mean_difference": 0.0, "mean_absolute_difference_as_percent_of_the_mean_size": 0.0, "mean_absolute_difference_in_changes_between_members_as_percent_of_their_mean_size": null}, "optB88-vdW against rev-vdW-DF2": {"on_each_member's_sign": {"agree": 3, "disagree": 0}, "on_each_pair's_order": {"agree": 0, "disagree": 0, "too_close_to_tell": 3}, "mean_difference": 0.0, "mean_absolute_difference_as_percent_of_the_mean_size": 0.0, "mean_absolute_difference_in_changes_between_members_as_percent_of_their_mean_size": null}}}, {"quantity": "the lowest temperature at which the precursor by itself goes on depositing if its carbon can also become graphite with no barrier, in K", "methods_and_checks": ["Our own mean-field simulations of thermal ALD on one face of the film, every 25 °C from 50 to 650 °C, with rate constants from plane-wave DFT: rev-vdW-DF2's structures and vibrations, and each functional's single points. Doses are 10 Pa of the precursor for 2 s and 100 Pa of each co-reactant for 10 s. optB88-vdW is close kin to rev-vdW-DF2, and RPBE has no dispersion, which can give a molecule a false barrier to landing. The model has only the film's own surface and buries free carbon only where a quantity says so, so it can miss the decomposition that ends a real window. It assumes that by-products never return, so that an uphill cycle can run, that a dose of Si or B limits itself, and that just one layer of a compound film can react in a cycle, and mixes freely. It also assumes that H and a co-reactant's own species don't crowd the precursor's, though in DFT's layers they do. Many windows rest on that, so a note gives rev-vdW-DF2's value with shared crowding where it differs. Each cycle has its own list of steps, whose choice can change a carbon-bearing precursor's growth hundreds of times, and decide whether there is any. A full layer can jam, since a step's products need their whole size in it, which can give a false lack of growth. Growth can be very sensitive to those sizes: making one residue 7% smaller cut one cycle's a hundredfold, and giving fragments that differ only in H their own sizes, in place of one, moved some onsets by over 200 K, in several functionals alike. Growth counts as the film's where it's near its composition, the precursor doesn't go on depositing with its residues, and no one foreign solid stays favoured, with over one atom a nm² of its foreign elements on the face, through all the doses (in unlimited growth, the precursor's) of the last cycle, or of most of the last ones where they swing. One usually is after some dose, so a real film may be impure. Growth doesn't count as self-limited where a longer dose of the precursor, or of a co-reactant with Al or Zn, was found to raise the deposit steeply, to several layers. All four functionals put every checked deposition from a halide, a carbonyl or RuO4 too far uphill, by about half of its enthalpy's mean size, so a lack of growth, or etching, may be false even where they agree. This model missed our pass mark against published processes (70% of each outcome right, and temperatures within 50 K, better than guessing their median and 75% in order). So did an earlier version, whose cases guided its changes. It ran at its own doses, on flat faces, and is fitted to no case, but wasn't built blind to any. Growth counted, self-limited or not, at any temperature that the paper tried, unless one foreign solid stayed favoured. The figures are rev-vdW-DF2's. Its new cases are too few for a pass. Of 6 processes that grew the metal, it grew it in 3, but all of those are just old cases with one more dose. In 6 that grew an oxide or a nitride, it grew no metal, but nothing else either. For 7 precursors, its temperatures of decomposition were a mean 219 K from the published ones (42% of the absolute temperature; +162 K with its sign), or 120 K (23%; +40 K) if their carbon can become graphite, against 85 K for guessing their median. Many of the published ones are only upper bounds, and one is disputed. On the old cases, which are no test of the changes, it grew the metal in 19 of the 24 that did (RPBE in 4, and rev-vdW-DF2 in 2 if every adsorbate crowds every other), and wrongly in 3 of the 11 that didn't. It was off by 78 K (16%; +58 K) in 18 lowest reported temperatures of growth, against 47 K for guessing, and by 267 K (50%; +255 K) in 8 of decomposition, or 126 K (24%; +37 K) with graphite, against 86 K. Temperatures outside 50 to 650 °C count as those ends, and without graphite 9 of the 15 precursors didn't decompose below 650 °C. Most of the processes that grew the metal burn the ligands of Ru, Rh or Ir, and none confirms the model's growth from a chloride, or of a silicide or an aluminide. The model also missed our pass mark on published processes for Co, Cu, Ni, Pt, W and four nitrides, with no silicide or aluminide among them. They were listed beforehand, but the model was then changed after runs on closely related cycles, and a few weren't calculated. In rev-vdW-DF2 it grew the metal in 13 of 15 that did (7 if every adsorbate crowds every other, and 4 in RPBE), though two of those were only a Cu precursor's own decomposition. The count stayed at 13 until more of nitrogen's steps were added, which made it 14, but that came after these results had been seen, so the gain is no test. It grew the metal in just 2 of 12 more that had been set aside as poorer tests. It grew a conducting nitride in 2 of 10 that did, and only from 450 °C. Of 28 that gave an oxide, another nitride or nothing, it wrongly grew the conductor in 11 (4 with that crowding), and nothing in 14. With O₂ or O₃ as the only co-reactant, all 12 processes of Co, Cu, Ni and W really gave oxides, but it gave the metal in 7. It was off by a mean 122 K (23% of the absolute temperature; +89 K with its sign) in 11 lowest reported temperatures of growth, most of all on the nitrides, against 79 K for guessing their median. In 11 temperatures of decomposition, many only bounds and none on Cu or Ni, it was off by 264 K (51%; +264 K), or 135 K (26%; +84 K) with graphite, against 66 K. Those figures count as 650 °C the 2 that didn't grow below that, and the 7 that didn't decompose (1 with graphite)."], "members": [{"member": "Rh(100)", "note": "No temperature can be given in RPBE. With shared crowding, 573 K. The precursor's carbon has no sink in the model's main runs, so any that stays shuts the face, and limits the growth by assumption. A lack of deposition by the precursor alone, or a window's upper end, is therefore no sign that it's stable. In the other limit, if its carbon can also become graphite with no barrier, which may be too easy, the precursor alone first goes on depositing at 275 °C in rev-vdW-DF2. Only bare C atoms and chains become graphite, so any other fragments can jam the face, and delay that by over 100 K.", "rev-vdW-DF2": 548.0, "r²SCAN+rVV10": 598.0, "optB88-vdW": 548.0}, {"member": "Rh(111)", "note": "No temperature can be given in RPBE. The precursor's carbon has no sink in the model's main runs, so any that stays shuts the face, and limits the growth by assumption. A lack of deposition by the precursor alone, or a window's upper end, is therefore no sign that it's stable. In the other limit, if its carbon can also become graphite with no barrier, which may be too easy, the precursor alone first goes on depositing at 325 °C in rev-vdW-DF2. Only bare C atoms and chains become graphite, so any other fragments can jam the face, and delay that by over 100 K.", "rev-vdW-DF2": 598.0, "r²SCAN+rVV10": 623.0, "optB88-vdW": 623.0}, {"member": "Rh(211)", "note": "No temperature can be given in RPBE. In the model all sites are alike, and each fragment and top has the best place that was found, so on this face every site can act as the step's edge, and the terraces have no paths of their own. As the precursor lands, a ligand already lets go of much of its hold on the metal, so its binding includes that, and its first barriers aren't those of the whole molecule. Whether a search finds such a form is partly chance, and can make similar precursors' binding differ by over 2 eV. The precursor's carbon has no sink in the model's main runs, so any that stays shuts the face, and limits the growth by assumption. A lack of deposition by the precursor alone, or a window's upper end, is therefore no sign that it's stable. In the other limit, if its carbon can also become graphite with no barrier, which may be too easy, the precursor alone first goes on depositing at 275 °C in rev-vdW-DF2. Only bare C atoms and chains become graphite, so any other fragments can jam the face, and delay that by over 100 K.", "rev-vdW-DF2": 548.0, "r²SCAN+rVV10": 573.0, "optB88-vdW": 548.0}], "agreement": {"margin": 25.0, "all methods": {"on_each_member's_sign": {"agree": 3, "disagree": 0}, "on_each_pair's_order": {"agree": 1, "disagree": 0, "too_close_to_tell": 2}}, "r²SCAN+rVV10 against rev-vdW-DF2": {"on_each_member's_sign": {"agree": 3, "disagree": 0}, "on_each_pair's_order": {"agree": 1, "disagree": 0, "too_close_to_tell": 2}, "mean_difference": 33.3, "mean_absolute_difference_as_percent_of_the_mean_size": 5.9, "mean_absolute_difference_in_changes_between_members_as_percent_of_their_mean_size": 50.0}, "optB88-vdW against rev-vdW-DF2": {"on_each_member's_sign": {"agree": 3, "disagree": 0}, "on_each_pair's_order": {"agree": 2, "disagree": 0, "too_close_to_tell": 1}, "mean_difference": 8.33, "mean_absolute_difference_as_percent_of_the_mean_size": 1.5, "mean_absolute_difference_in_changes_between_members_as_percent_of_their_mean_size": 50.0}}}, {"quantity": "the width of the film's window of self-limited growth up to 400 °C, in K (25 for each temperature in it)", "methods_and_checks": ["Our own mean-field simulations of thermal ALD on one face of the film, every 25 °C from 50 to 650 °C, with rate constants from plane-wave DFT: rev-vdW-DF2's structures and vibrations, and each functional's single points. Doses are 10 Pa of the precursor for 2 s and 100 Pa of each co-reactant for 10 s. optB88-vdW is close kin to rev-vdW-DF2, and RPBE has no dispersion, which can give a molecule a false barrier to landing. The model has only the film's own surface and buries free carbon only where a quantity says so, so it can miss the decomposition that ends a real window. It assumes that by-products never return, so that an uphill cycle can run, that a dose of Si or B limits itself, and that just one layer of a compound film can react in a cycle, and mixes freely. It also assumes that H and a co-reactant's own species don't crowd the precursor's, though in DFT's layers they do. Many windows rest on that, so a note gives rev-vdW-DF2's value with shared crowding where it differs. Each cycle has its own list of steps, whose choice can change a carbon-bearing precursor's growth hundreds of times, and decide whether there is any. A full layer can jam, since a step's products need their whole size in it, which can give a false lack of growth. Growth can be very sensitive to those sizes: making one residue 7% smaller cut one cycle's a hundredfold, and giving fragments that differ only in H their own sizes, in place of one, moved some onsets by over 200 K, in several functionals alike. Growth counts as the film's where it's near its composition, the precursor doesn't go on depositing with its residues, and no one foreign solid stays favoured, with over one atom a nm² of its foreign elements on the face, through all the doses (in unlimited growth, the precursor's) of the last cycle, or of most of the last ones where they swing. One usually is after some dose, so a real film may be impure. Growth doesn't count as self-limited where a longer dose of the precursor, or of a co-reactant with Al or Zn, was found to raise the deposit steeply, to several layers. All four functionals put every checked deposition from a halide, a carbonyl or RuO4 too far uphill, by about half of its enthalpy's mean size, so a lack of growth, or etching, may be false even where they agree. This model missed our pass mark against published processes (70% of each outcome right, and temperatures within 50 K, better than guessing their median and 75% in order). So did an earlier version, whose cases guided its changes. It ran at its own doses, on flat faces, and is fitted to no case, but wasn't built blind to any. Growth counted, self-limited or not, at any temperature that the paper tried, unless one foreign solid stayed favoured. The figures are rev-vdW-DF2's. Its new cases are too few for a pass. Of 6 processes that grew the metal, it grew it in 3, but all of those are just old cases with one more dose. In 6 that grew an oxide or a nitride, it grew no metal, but nothing else either. For 7 precursors, its temperatures of decomposition were a mean 219 K from the published ones (42% of the absolute temperature; +162 K with its sign), or 120 K (23%; +40 K) if their carbon can become graphite, against 85 K for guessing their median. Many of the published ones are only upper bounds, and one is disputed. On the old cases, which are no test of the changes, it grew the metal in 19 of the 24 that did (RPBE in 4, and rev-vdW-DF2 in 2 if every adsorbate crowds every other), and wrongly in 3 of the 11 that didn't. It was off by 78 K (16%; +58 K) in 18 lowest reported temperatures of growth, against 47 K for guessing, and by 267 K (50%; +255 K) in 8 of decomposition, or 126 K (24%; +37 K) with graphite, against 86 K. Temperatures outside 50 to 650 °C count as those ends, and without graphite 9 of the 15 precursors didn't decompose below 650 °C. Most of the processes that grew the metal burn the ligands of Ru, Rh or Ir, and none confirms the model's growth from a chloride, or of a silicide or an aluminide. The model also missed our pass mark on published processes for Co, Cu, Ni, Pt, W and four nitrides, with no silicide or aluminide among them. They were listed beforehand, but the model was then changed after runs on closely related cycles, and a few weren't calculated. In rev-vdW-DF2 it grew the metal in 13 of 15 that did (7 if every adsorbate crowds every other, and 4 in RPBE), though two of those were only a Cu precursor's own decomposition. The count stayed at 13 until more of nitrogen's steps were added, which made it 14, but that came after these results had been seen, so the gain is no test. It grew the metal in just 2 of 12 more that had been set aside as poorer tests. It grew a conducting nitride in 2 of 10 that did, and only from 450 °C. Of 28 that gave an oxide, another nitride or nothing, it wrongly grew the conductor in 11 (4 with that crowding), and nothing in 14. With O₂ or O₃ as the only co-reactant, all 12 processes of Co, Cu, Ni and W really gave oxides, but it gave the metal in 7. It was off by a mean 122 K (23% of the absolute temperature; +89 K with its sign) in 11 lowest reported temperatures of growth, most of all on the nitrides, against 79 K for guessing their median. In 11 temperatures of decomposition, many only bounds and none on Cu or Ni, it was off by 264 K (51%; +264 K), or 135 K (26%; +84 K) with graphite, against 66 K. Those figures count as 650 °C the 2 that didn't grow below that, and the 7 that didn't decompose (1 with graphite)."], "members": [{"member": "Rh(100)", "note": "The precursor's carbon has no sink in the model's main runs, so any that stays shuts the face, and limits the growth by assumption. A lack of deposition by the precursor alone, or a window's upper end, is therefore no sign that it's stable. In the other limit, if its carbon can also become graphite with no barrier, which may be too easy, the precursor alone first goes on depositing at 275 °C in rev-vdW-DF2. Only bare C atoms and chains become graphite, so any other fragments can jam the face, and delay that by over 100 K.", "rev-vdW-DF2": 0.0, "r²SCAN+rVV10": 125.0, "optB88-vdW": 0.0, "RPBE": 0.0}, {"member": "Rh(111)", "note": "With shared crowding, 25 K. The precursor's own deposition leaves 0 K of rev-vdW-DF2's window if its carbon can also become graphite with no barrier. At 400 °C rev-vdW-DF2 favours solid C after Rh(EtCp)(cod), by 0.83 eV an atom. The model keeps such atoms on top, for another dose to remove, so a real film may be less pure, or that solid. The precursor's carbon has no sink in the model's main runs, so any that stays shuts the face, and limits the growth by assumption. A lack of deposition by the precursor alone, or a window's upper end, is therefore no sign that it's stable. In the other limit, if its carbon can also become graphite with no barrier, which may be too easy, the precursor alone first goes on depositing at 325 °C in rev-vdW-DF2. Only bare C atoms and chains become graphite, so any other fragments can jam the face, and delay that by over 100 K. At 250 to 275 °C in r²SCAN+rVV10; 250 °C in optB88-vdW the cycles don't settle, but swing, and their mean is given. Such swings need the model's uniform layer, and may not be real.", "rev-vdW-DF2": 50.0, "r²SCAN+rVV10": 150.0, "optB88-vdW": 75.0, "RPBE": 0.0}, {"member": "Rh(211)", "note": "With shared crowding, 0 K. The precursor's own deposition leaves 0 K of rev-vdW-DF2's window if its carbon can also become graphite with no barrier. At 350 °C rev-vdW-DF2 favours solid C after Rh(EtCp)(cod), by 0.70 eV an atom. The model keeps such atoms on top, for another dose to remove, so a real film may be less pure, or that solid. In the model all sites are alike, and each fragment and top has the best place that was found, so on this face every site can act as the step's edge, and the terraces have no paths of their own. As the precursor lands, a ligand already lets go of much of its hold on the metal, so its binding includes that, and its first barriers aren't those of the whole molecule. Whether a search finds such a form is partly chance, and can make similar precursors' binding differ by over 2 eV. The precursor's carbon has no sink in the model's main runs, so any that stays shuts the face, and limits the growth by assumption. A lack of deposition by the precursor alone, or a window's upper end, is therefore no sign that it's stable. In the other limit, if its carbon can also become graphite with no barrier, which may be too easy, the precursor alone first goes on depositing at 275 °C in rev-vdW-DF2. Only bare C atoms and chains become graphite, so any other fragments can jam the face, and delay that by over 100 K. At 300 °C in rev-vdW-DF2; 325 °C in r²SCAN+rVV10 the cycles don't settle, but swing, and their mean is given. Such swings need the model's uniform layer, and may not be real.", "rev-vdW-DF2": 125.0, "r²SCAN+rVV10": 125.0, "optB88-vdW": 150.0, "RPBE": 0.0}], "agreement": {"margin": 25.0, "all methods but RPBE": {"on_each_member's_sign": {"agree": 2, "disagree": 0, "too_close_to_tell": 1}, "on_each_pair's_order": {"agree": 0, "disagree": 0, "too_close_to_tell": 3}}, "all methods": {"on_each_member's_sign": {"agree": 0, "disagree": 0, "too_close_to_tell": 3}, "on_each_pair's_order": {"agree": 0, "disagree": 0, "too_close_to_tell": 3}}, "r²SCAN+rVV10 against rev-vdW-DF2": {"on_each_member's_sign": {"agree": 2, "disagree": 0, "too_close_to_tell": 1}, "on_each_pair's_order": {"agree": 0, "disagree": 0, "too_close_to_tell": 3}, "mean_difference": 75.0, "mean_absolute_difference_as_percent_of_the_mean_size": 128.6, "mean_absolute_difference_in_changes_between_members_as_percent_of_their_mean_size": 100.0}, "optB88-vdW against rev-vdW-DF2": {"on_each_member's_sign": {"agree": 2, "disagree": 0, "too_close_to_tell": 1}, "on_each_pair's_order": {"agree": 3, "disagree": 0}, "mean_difference": 16.7, "mean_absolute_difference_as_percent_of_the_mean_size": 28.6, "mean_absolute_difference_in_changes_between_members_as_percent_of_their_mean_size": 20.0}, "RPBE against rev-vdW-DF2": {"on_each_member's_sign": {"agree": 0, "disagree": 0, "too_close_to_tell": 3}, "on_each_pair's_order": {"agree": 0, "disagree": 0, "too_close_to_tell": 3}, "mean_difference": -58.3, "mean_absolute_difference_as_percent_of_the_mean_size": 100.0, "mean_absolute_difference_in_changes_between_members_as_percent_of_their_mean_size": 100.0}}}]}